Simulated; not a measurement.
{"formula": "BaZnP14", "space_group": "Pnma", "property": "band gap", "method": {"name": "HSE06, without phonons or spin–orbit coupling, but for the values that name the coupling", "program": "dft", "known_error": "In our tests on 150 semiconductors to which it gave 1 to 4 eV, HSE06 missed the measured gap by 0.3 eV on average, and was up to about 1 eV too narrow in ionic ones."}, "notes": ["Whether the gap is direct is left open, since the calculated cell is nearly 3 copies of a smaller one, whose bands it folds together."], "values": {"band_gap_eV": 1.8, "gap_type": null, "least_direct_gap_eV": null, "band_gap_with_spin_orbit_eV": 1.8}, "structure": {"cell": {"a": 12.917, "b": 9.882, "c": 10.828}, "sites": [["Ba", "4c", 0.206, 0.25, 0.056], ["Zn", "4c", 0.3248, 0.25, 0.4938], ["P", "4c", 0.0636, 0.25, 0.7225], ["P", "4c", 0.1797, 0.25, 0.3519], ["P", "4c", 0.4218, 0.25, 0.8932], ["P", "4c", 0.4707, 0.25, 0.3487], ["P", "8d", 0.033, 0.0782, 0.8493], ["P", "8d", 0.0651, 0.5873, 0.7158], ["P", "8d", 0.0786, 0.0804, 0.4111], ["P", "8d", 0.1344, 0.5593, 0.1259], ["P", "8d", 0.1719, 0.5802, 0.3211]], "relaxed_in": "r²SCAN", "starting_structure": "a guess, made by putting other elements into another crystal's structure, and relaxing or resizing it with learned potentials"}, "ground_state": {"method": "r²SCAN", "program": "dft", "energy_above_hull_meV_per_atom": 0, "band_gap_eV": 1.34, "magnetic_order": "none"}, "notes_on_the_results": {"notes": ["Spin–orbit coupling doesn't change the gap in r²SCAN on this structure, and so is taken not to change HSE06's."]}, "run_times": {"this_property": ["HSE06 single point with band energies (64 atoms, 4 k-points, bands at 9 k-points): 69 s on 32 vCPUs (Intel Xeon).", "r²SCAN+SOC single point with band energies (64 atoms, 8 k-points, with a search for the band edges over many further k-points): 74 s on 16 vCPUs (Intel Xeon).", "Together these used 57 vCPU-minutes.", "Of these, the runs added for a study of the band edges with spin–orbit coupling (methods run: r²SCAN+SOC) used 20 vCPU-minutes.", "A calculation may also rest on runs that weren't added for it."]}}